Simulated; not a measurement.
{"formula": "Ni5SiTe2", "space_group": "I4/mmm", "property": "plasma frequency and Fermi velocity", "method": {"name": "r²SCAN+rVV10", "program": "The DFT code and BoltzTraP2 26.3.1", "known_error": "In our tests on 28 metals, its plasma frequencies missed the measured ones by 13% in the median and were mostly too high, most of all in the magnets Fe and FeSn, at 1.7 and 2.6 times the measured."}, "notes": ["BoltzTraP2 interpolated the bands from 180 irreducible k-points. The sums over the Fermi surface are at 300 K, without spin–orbit coupling. The plasma frequency is Drude's, unscreened. All electrons are taken to have one mean free path λ, which isn't calculated. Correlations that make electrons heavier are left out."], "values": {"plasma_frequency_eV": 3.41, "rms_fermi_velocity_1e5_m_per_s": 3.74, "resistivity_times_mean_free_path_1e-16_ohm_m2": 17.7, "lowest_plasma_frequency_eV": 1.31, "highest_plasma_frequency_eV": 4.07, "resistivity_times_mean_free_path_along_best_axis_1e-16_ohm_m2": 12.7, "resistivity_times_mean_free_path_along_worst_axis_1e-16_ohm_m2": 85.2}, "structure": {"cell": {"a": 3.6, "c": 19.204}, "sites": [["Ni", "2a", 0, 0, 0], ["Ni", "8g", 0, 0.5, 0.084], ["Si", "2b", 0, 0, 0.5], ["Te", "4e", 0, 0, 0.1739]], "relaxed_in": "r²SCAN+rVV10", "starting_structure": "a guess, made by putting other elements into another crystal's structure, and relaxing or resizing it with learned potentials"}, "ground_state": {"method": "r²SCAN+rVV10", "program": "dft", "energy_above_hull_meV_per_atom": 0, "magnetic_order": "none"}, "notes_on_the_results": {"notes": ["The plasma frequency is 4.07 eV in the ab plane and 1.31 along c, with a root mean square of 3.41. On their own k-mesh, these sums have 0.49 states per eV and atom at the Fermi level.", "The resistivity times λ is 12.7 × 10⁻¹⁶ Ω m² in the ab plane and 85.2 along c, with a harmonic mean of 17.7."]}, "run_times": {"this_property": ["r²SCAN+rVV10 single point with band energies (8 atoms, 400 k-points, bands at 72 k-points): 16 s on 4 vCPUs (AMD EPYC).", "r²SCAN+rVV10 single point with band energies, 2 runs (8 atoms, 400 k-points): 9 s (bands at 180 k-points) and 11 s (bands at 320 k-points) on 16 vCPUs.", "BoltzTraP2, band interpolation and Boltzmann transport, 2 runs (8 atoms, 7 bands): 4 s (72 irreducible k-points) and 4 s (180 irreducible k-points) on 4 vCPUs (AMD EPYC).", "Together these used 6.9 vCPU-minutes."]}}